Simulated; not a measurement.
{"capacitor": "A film of polar (Pca2₁) Hf₀.₅Zr₀.₅O₂ (001), 8 cation planes thick, at the polar bulk's lattice, between Ir(001) electrodes", "model": "It's a periodic stack at 0 K, which starts as one domain with abrupt, coherent interfaces, though the search may move their outermost anions. One slab of the electrode joins the film's top to the next image's bottom, which shorts the capacitor. The cell's area is 26.4 Å², each plane has 2 of the film's cations, and the electrodes are strained onto it. The alloy is one ordered arrangement, with the same composition in every layer, so its gap can differ from a random alloy's. Unless a change is named, the film starts stoichiometric, with each face ending in half of a plane of O, one for each outermost cation. Polarisation is counted from the cubic fluorite's, with every O kept between its two planes of cations.", "method": "Plane-wave PAW DFT in VASP 6.6.1 at 520 eV, with 6 irreducible k-points, Gaussian smearing of 0.15 eV and no spin. For each face the learned potential PET-MAD proposed structures, from a basin-hopping search of the registry and the outermost atoms' places, at one orientation of the electrode. Where it found several low ones, they were ranked by three DFT steps each, in a film of 6 cation planes whose middle was held as in the bulk. The whole stack's atoms and its third cell vector were then relaxed in r²SCAN+rVV10, with PET-MAD proposing the steps. Every other method is a single point on that structure. A barrier is the distance from the Fermi level to the film's band edge, extrapolated to its outermost cations along the straight line of the electrostatic potential at its middle's atoms, whose slope is the field. In a polar (001) fluorite that line is fitted with a tail from each face, which falls to 31% a plane, so its field is the one that the middle would have without the faces' distortions. r²SCAN+rVV10's edges are those of a crystal that repeats the film's middle, on a Γ-centred mesh and without spin–orbit coupling. Each other method's edges are those, moved by its difference from r²SCAN+rVV10 in the bulk. r²SCAN+rVV10, PBEsol, LDA and RPBE, whose gaps are too small, are each self-consistent in the whole stack, as is TASK, whose gap is wider. The values with HSE06's edges keep r²SCAN+rVV10's potential and Fermi level in the stack. Here HSE06 is also self-consistent in the whole stack, electrode included, on a coarser mesh of 2 irreducible k-points. Its difference from r²SCAN+rVV10 on that mesh is added to r²SCAN+rVV10's values on the usual one. A hybrid isn't reliable in metals, so neither HSE06 value is a reference for the other.", "known_errors": "These ideal interfaces miss our marks against measured ones, which are rough, oxidised and full of defects. Our 52 barriers with HSE06's edges are a mean of 0.6 eV (28%) off, counting three that we couldn't calculate as wholly wrong, and their changes between electrodes 0.47 eV (94%), with 71% of signs right. In GaN the Fermi level always came out too near the valence band, by up to 1.2 eV. In our own tests, HSE06 in the whole stack differed from its edges alone by a mean of 0.15 eV, and by up to 0.7 (25%). An electrode twice as thick moved two stacks' barriers by up to 0.07 eV (3%), and Quantum ESPRESSO matched VASP's PBEsol barriers to a mean of 0.01 eV (under 1%). Faces of nearly the same energy can have very different barriers, and the search can miss a lower one. Between HfO₂, Hf₀.₅Zr₀.₅O₂ and ZrO₂ on one electrode, beyond the usual shift between those films, 30% of the barriers differed by over 0.25 eV (14% of their mean), and the worst by 2.5 eV, which can reverse the change on switching. So such a difference may come from the face that was found, and not from the film or electrode.", "numerical_checks": "The relaxation took 5 DFT points, and left a largest force of 0.015 eV/Å. With the faces' tails fitted, r²SCAN+rVV10's voltage across the film, as the top's barrier less the bottom's, is 0.83 V, where a plain line gives 0.48. A single point with spin ended with no moment over 0.05 µB. A finer k-mesh moves PBEsol's barriers by up to 0.003 eV (0.1% of its gap), and the voltage across the film from 0.784 to 0.786 V (by 0%).", "doubts": ["The electrode is strained by up to 7.4%.", "Some of these results are doubtful; see the notes after them."], "the_film's_bulk": {"lattice": "stress-free", "atoms_in_its_cell": 12, "that_cell's_r²SCAN+rVV10_edges_A": [5.245, 5.035, 5.057], "angles_deg": [90.0, 90.0, 90.0], "gaps_eV": {"r²SCAN+rVV10": 4.59, "PBEsol": 4.03, "LDA": 3.97, "RPBE": 4.14, "TASK": 5.33, "HSE06": 5.75}, "the_polar_phase's_r²SCAN+rVV10_polarisation_across_the_film_uC_per_cm2": 54.7, "its_PBEsol_optical_permittivity": 5.22}, "the_electrodes": {"crystal": "fcc Ir", "face": "Ir(001)", "r²SCAN+rVV10_bulk_a_b_c_A": [3.847, 3.847, 3.847], "principal_strains_to_fit_the_film_percent": [-3.6, -7.4], "atomic_planes": 5, "atoms_in_its_first_plane": {"Ir": 4}}, "outcome_polarised_upwards": "It stays polar, with 113% of the bulk's polarisation across its middle.", "barriers_at_the_bottom_and_top_eV": {"HSE06's edges on r²SCAN+rVV10's line-up": {"for_electrons": [2.58, 3.41], "for_holes": [3.18, 2.35]}, "r²SCAN+rVV10": {"for_electrons": [2.16, 2.99], "for_holes": [2.45, 1.62]}, "PBEsol": {"for_electrons": [1.85, 2.63], "for_holes": [2.19, 1.41]}, "LDA": {"for_electrons": [1.79, 2.57], "for_holes": [2.19, 1.42]}, "RPBE": {"for_electrons": [1.91, 2.71], "for_holes": [2.24, 1.44]}, "TASK": {"for_electrons": [2.56, 3.45], "for_holes": [2.78, 1.89]}, "HSE06 in the whole stack": {"for_electrons": [2.69, 3.55], "for_holes": [3.07, 2.21]}}, "upward_field_in_the_film_MV_per_cm": {"r²SCAN+rVV10": 4.7, "PBEsol": 4.5, "LDA": 4.4, "RPBE": 4.6, "TASK": 5.1, "HSE06 in the whole stack": 4.9}, "barriers_on_the_coarser_mesh_eV": {"r²SCAN+rVV10": {"for_electrons": [2.16, 2.98], "for_holes": [2.44, 1.63]}, "HSE06": {"for_electrons": [2.7, 3.54], "for_holes": [3.07, 2.23]}}, "notes_on_the_results": {"doubts": ["In this stack, the bottom electrode's planes 1, 2 and 3, counted from the film, rearranged, with atoms up to 0.5 Å (rms) from its crystal's sites.", "In this stack, the top electrode's planes 1, 2 and 3, counted from the film, rearranged, with atoms up to 0.5 Å (rms) from its crystal's sites."]}, "run_times": ["r²SCAN+rVV10 relaxation of the film's bulk crystal in VASP (12 atoms): 974 s on 32 vCPUs (AMD EPYC).", "r²SCAN+rVV10, PBEsol, LDA, RPBE, TASK band edges of the film's bulk crystal in VASP (12 atoms): 110 s on 32 vCPUs (AMD EPYC).", "HSE06 band edges of the film's bulk crystal in VASP (12 atoms): 2,856 s on 32 vCPUs (AMD EPYC).", "r²SCAN+rVV10 Berry phases and PBEsol optical permittivity of the film's bulk crystal in VASP (12 atoms): 1,084 s on 32 vCPUs (AMD EPYC).", "r²SCAN+rVV10 relaxation of an electrode's bulk crystal in VASP (4 atoms): 359 s on 16 vCPUs (AMD EPYC).", "search for an interface's structure with the learned potential PET-MAD, 2 runs (44 atoms): 327 to 335 s each on 32 vCPUs (AMD EPYC).", "first relaxation of a capacitor with the learned potential PET-MAD, 5 runs (56 to 68 atoms): 16 to 21 s each on 8 vCPUs (AMD EPYC).", "r²SCAN+rVV10 relaxation of a capacitor in VASP, with steps from PET-MAD, 5 runs (56 to 68 atoms): 723 to 1,145 s each on 32 vCPUs (AMD EPYC, Intel Xeon).", "r²SCAN+rVV10 single point of a capacitor in VASP, with Bader charges by critic2 (68 atoms): 527 s on 32 vCPUs (AMD EPYC).", "PBEsol, LDA, RPBE single points of a capacitor in VASP (68 atoms): 539 s on 32 vCPUs (AMD EPYC).", "PBEsol single point of a capacitor in VASP (68 atoms): 517 s on 32 vCPUs (AMD EPYC).", "r²SCAN+rVV10 single point of a capacitor with spin in VASP (68 atoms): 1,381 s on 32 vCPUs (AMD EPYC).", "TASK single point of a capacitor in VASP (68 atoms): 349 s on 32 vCPUs (Intel Xeon).", "r²SCAN+rVV10 band edges and Berry phase of a crystal that repeats the film's middle in VASP (12 atoms): 115 s on 32 vCPUs (AMD EPYC).", "r²SCAN+rVV10, HSE06 single points of a capacitor in VASP (68 atoms): 17,021 s on 32 vCPUs (AMD EPYC)."]}